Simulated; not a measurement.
{"property": "segregation of a dopant, solute or vacancy to a planar fault", "host": "W", "host_structure": "bcc", "fault": "coherent twin boundary on (1 1 2)", "guest": "Sn on a site of W", "series": ["Guests on sites of W at the coherent twin boundary on (1 1 2) in bcc W"], "definition": "A segregation energy is that of the cell with the guest at a site, less that with it at the reference, 9.1 Å from the fault's middle. A negative one means that the fault binds the guest. The crystal is mirrored across the boundary.", "method": "r²SCAN, with plane waves and PAW, in a fixed periodic cell of 168 sites, in which the faults lie 18 Å apart and the guest 9.0 Å from its images. The learned potential PET-MAD, which knows no charge, relaxed 15 starts, with the guest or its neighbours pushed off each site. r²SCAN relaxed every atom, from each ideal site, keeping each start's symmetry, with each grain's centre held sideways, and also the joint centre of the two twin planes. The plane waves faded out smoothly about a cutoff of 330 eV, with Gaussian smearing of 0.2 eV, and energies are taken to zero width. It was relaxed on 4×4×1 k-points, and its energy is on 7×7×2. The DFT code's search for lower electronic states ran on each final structure, on the coarser mesh, and included magnetic ones. PBEsol and RPBE repeated the main sites as single points on r²SCAN's structures, at 330 and 330 eV. The structures were scaled by 0.995 for PBEsol and 1.009 for RPBE, which brings the pure host to that functional's own volume. There is no spin–orbit coupling, and no vibration or temperature. Neighbours are listed out to 3.35 Å, or to 1.22 times the nearest one's distance if that is more.", "known_errors": "These segregation energies haven't been checked against measurements. Wider or longer cells, or denser k-meshes, moved the energies of ten substitutional solutes in nonmagnetic elemental metals by 0.005 eV (5%) on average, and at most by 0.02. Larger cells weren't tried in compounds. A search with three times the starts and no symmetry changed one of 13 cases drawn at random, none of them an interstitial, by over 0.01 eV. That was Ni in TiN, by 0.06, which can leave its site in several directions. A metal's expansion is an estimate, corrected by the finer mesh's stress and a guessed stiffness, and can differ by 0.05 Å from its relaxed structure's.", "segregation_energy_on_the_site_nearest_the_fault's_middle_eV": {"r2SCAN": -0.222, "PBEsol": -0.208, "RPBE": -0.208}, "agreement": "The methods agree on the sign. They span 0.014, or 7% of their mean size.", "lowest_site_near_the_fault": {"height_ang": -1.37, "segregation_energy_eV": {"r2SCAN": -0.388, "PBEsol": -0.354, "RPBE": -0.357}}, "sites": [{"height_ang": 0.0, "segregation_energy_eV": {"r2SCAN": -0.222, "PBEsol": -0.208, "RPBE": -0.208}, "r2SCAN": {"without_the_guest": {"neighbours_ang": "2 W at 2.744, 6 W at 2.787, 4 W at 3.190, 2 W at 3.215", "bader_charge_e": 0.02}, "neighbours_ang": "1 W at 2.810, 2 W at 2.816, 4 W at 2.845, 1 W at 2.855, 4 W at 3.159, 2 W at 3.255", "move_off_the_site_ang": 0.04, "bader_charge_e": -0.03, "segregation_on_the_coarser_mesh_eV": -0.239}}, {"height_ang": -1.37, "segregation_energy_eV": {"r2SCAN": -0.388, "PBEsol": -0.354, "RPBE": -0.357}, "r2SCAN": {"without_the_guest": {"neighbours_ang": "1 W at 2.721, 2 W at 2.729, 3 W at 2.743, 2 W at 2.788, 1 W at 3.154, 2 W at 3.161, 2 W at 3.190", "bader_charge_e": -0.02}, "neighbours_ang": "1 W at 2.749, 2 W at 2.791, 1 W at 2.807, 1 W at 2.813, 3 W at 2.853, 1 W at 3.134, 4 W at 3.162", "move_off_the_site_ang": 0.05, "bader_charge_e": -0.08, "segregation_on_the_coarser_mesh_eV": -0.406}}, {"height_ang": -2.63, "segregation_energy_eV": {"r2SCAN": 0.047}, "r2SCAN": {"without_the_guest": {"neighbours_ang": "2 W at 2.729, 3 W at 2.743, 2 W at 2.752, 1 W at 2.785, 4 W at 3.163, 1 W at 3.172, 1 W at 3.215", "bader_charge_e": 0.0}, "neighbours_ang": "2 W at 2.799, 1 W at 2.807, 1 W at 2.813, 3 W at 2.822, 1 W at 2.828, 2 W at 3.132, 2 W at 3.154, 1 W at 3.176, 1 W at 3.227", "move_off_the_site_ang": 0.01, "bader_charge_e": -0.05, "segregation_on_the_coarser_mesh_eV": 0.03}}, {"height_ang": -7.81, "segregation_energy_eV": {"r2SCAN": 0.017}, "r2SCAN": {"without_the_guest": {"neighbours_ang": "7 W at 2.745, 1 W at 2.749, 6 W at 3.170", "bader_charge_e": 0.0}, "neighbours_ang": "6 W at 2.810, 2 W at 2.814, 5 W at 3.157, 1 W at 3.162", "move_off_the_site_ang": 0.0, "bader_charge_e": -0.04, "segregation_on_the_coarser_mesh_eV": 0.02}}, {"height_ang": -9.11, "role": "the reference", "stands_at_eV": 0.0, "r2SCAN": {"without_the_guest": {"neighbours_ang": "8 W at 2.745, 6 W at 3.169", "bader_charge_e": 0.0}, "neighbours_ang": "8 W at 2.811, 4 W at 3.155, 2 W at 3.160", "move_off_the_site_ang": 0.0, "bader_charge_e": -0.03}}], "relaxation_volume_at_the_reference_from_the_cell's_pressure_r2SCAN_ang3": 3.5, "clean_fault_r2SCAN": {"energy_mJ_per_m2": 827, "expansion_along_the_normal_ang": 0.09, "volume_for_each_site_ang3": 16.0}, "perfect_crystal_r2SCAN": {"space_group": "Im-3m (229)", "unstrained_cell_to_which_the_indices_refer": {"a_ang": 3.169, "b_ang": 3.169, "c_ang": 3.169, "alpha": 90.0, "beta": 90.0, "gamma": 90.0}, "bulk_modulus_at_fixed_shape_and_sites_GPa": 319}, "structures_r2SCAN": {"about": "The atoms are those nearest the guest, in Å from it, with z along the fault's normal.", "cell_ang": [[0.0, -8.963, 0.0], [8.233, 4.482, 0.0], [0.0, 0.0, 36.425]], "at_a_height_of_0.0_ang": ["Sn 0.000 0.000 0.000", "W -2.810 0.000 0.000", "W -0.857 0.000 -2.682", "W -0.857 0.000 2.682", "W 0.995 -2.273 -1.393", "W 0.995 -2.273 1.393", "W 0.995 2.273 -1.393", "W 0.995 2.273 1.393", "W 2.855 0.000 0.000", "W -1.768 2.233 -1.367", "W -1.768 2.233 1.367", "W -1.768 -2.233 -1.367", "W -1.768 -2.233 1.367", "W 1.887 0.000 -2.652", "W 1.887 0.000 2.652", "W -3.610 0.000 -2.645", "W -3.610 0.000 2.645", "W 0.041 4.482 0.000", "W 0.069 -2.248 -3.953", "W 0.069 -2.248 3.953", "W 0.069 2.248 -3.953", "W 0.069 2.248 3.953", "W 3.725 -2.234 -1.376", "W 3.725 -2.234 1.376", "W 3.725 2.234 -1.376", "W 3.725 2.234 1.376"], "at_the_reference": ["Sn 0.000 0.000 0.000", "W 2.808 0.000 -0.002", "W -2.808 0.000 0.002", "W -0.938 2.295 1.327", "W -0.934 0.000 -2.652", "W 0.934 0.000 2.652", "W 0.938 2.295 -1.327", "W -0.938 -2.295 1.327", "W 0.938 -2.295 -1.327", "W -1.824 2.228 -1.291", "W 1.824 2.228 1.291", "W -1.824 -2.228 -1.291", "W 1.824 -2.228 1.291", "W -1.819 0.000 2.584", "W 1.819 0.000 -2.584", "W 0.000 -4.482 0.000", "W -3.661 -2.242 1.305", "W 3.661 2.242 -1.305", "W -3.661 2.242 1.305", "W 3.661 -2.242 -1.305", "W 3.673 0.000 2.600", "W -3.673 0.000 -2.600", "W 0.003 2.248 3.901", "W -0.003 2.248 -3.901", "W 0.003 -2.248 3.901", "W -0.003 -2.248 -3.901"]}, "run_times": ["r²SCAN relaxation of the perfect crystal, in the DFT code (1 atoms): 11 s on 8 vCPUs (AMD EPYC).", "a search of a boundary's structures on the learned potential PET-MAD (28 atoms): 39 s on 16 vCPUs (Intel Xeon).", "r²SCAN relaxation of a fault, with single points of it and of the perfect crystal, in the DFT code (28 atoms): 978 s on 16 vCPUs (AMD EPYC).", "a search of a guest's sites and forms on the learned potential PET-MAD (168 atoms): 48 s on 16 vCPUs (AMD EPYC).", "r²SCAN runs of the wide cell without a guest, in the DFT code, 2 runs (168 atoms): 197 to 742 s each on 16 vCPUs (AMD EPYC, AMD EPYC 9755).", "r²SCAN relaxation and single point of a guest at one site, in the DFT code, 5 runs (168 atoms): 1,511 to 2,854 s each on 32 vCPUs (AMD EPYC, AMD EPYC 9755, Intel Xeon).", "PBEsol search for the perfect crystal's volume, in the DFT code (1 atoms): 5 s on 8 vCPUs (AMD EPYC).", "PBEsol single points on r²SCAN's structures, in the DFT code, 3 runs (168 atoms): 1,749 to 2,080 s each on 16 vCPUs (Intel Xeon).", "RPBE search for the perfect crystal's volume, in the DFT code (1 atoms): 5 s on 8 vCPUs (AMD EPYC).", "RPBE single points on r²SCAN's structures, in the DFT code, 3 runs (168 atoms): 1,176 to 1,655 s each on 16 vCPUs (AMD EPYC, Intel Xeon 6975P-C)."]}